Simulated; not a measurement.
{"material": "Pm-3m Ba₃SnO(110) on I-43d Bi₄Ge₃O₁₂(110)", "family": "metals on semiconductors and insulators", "design": {"substrate": "Bi4Ge3O12", "film": "Ba3SnO", "fit": 1}, "method": "One abrupt interface between two stoichiometric slabs in vacuum, at 0 K, with the film strained to the substrate. Indices are on the axes of each space group's standard setting. Each crystal was relaxed beforehand in r²SCAN+rVV10 in VASP. The learned potential PET-MAD ranked its faces and endings, and with D3 chose the arrangement, and but for magnetic metals and some other magnets set the film's thinning and inner displacements and each slab's far face, which DFT holds as they are. r²SCAN+rVV10 in our DFT code (PAW, 480 eV, dipole correction) relaxed up to 6 Å on each side of the interface, and the same atoms of each slab alone, for up to three pairs of endings. The values are those of the pair with the highest work of separation less the cost of its two cuts, which is the potential's less what the bare slabs gain in DFT. Band edges are those of the unstrained bulk crystals in HSE06, plus any spin–orbit shift, lined up by the atoms' potentials in each slab's middle, and followed to the interface along any field there. The spin–orbit shifts of Bi₄Ge₃O₁₂ are HSE06's own, on that build. They're how far the whole zone's edges move, against the mean potential, when the coupling is turned on.", "check_against_measurements": {"summary": "The barriers were compared with published measurements on 249 pairs, whatever face was measured and with a pair's two barriers related by its measured gap, and were 0.45 eV off for electrons and 0.53 for holes (root mean square), with the largest misses on wide gaps. Their differences between two substrates under one metal beat predicting none, though for electrons only narrowly without the gaps of over 5 eV, but those between two metals on one substrate didn't: they were 0.44 eV off against 0.38, though 70% of those measured at 0.2 eV or more had the right sign. The works were compared with those of 62 pairs, mostly from liquid drops on ceramics or glass and then raised by 28% (the median by which the solid metals' calculated surface energies exceed their liquids' measured surface tensions), and were 0.76 J/m² too high on average, most of all on nitrides, SiC and diamond, and their differences were worse than predicting none (1.04 against 0.54 J/m²). The dipole is unchecked. Where two metals' barriers were calculated to differ by 0.65 eV or more, the measured difference was typically a third of that, so a ranking of metals is the calculation's, and may not hold in real contacts. The 25 electron barriers that were calculated at 0.6 eV or less, with 1.5 eV or more for holes, were 0.5 eV too low on average. About a fifth of the library was added after this comparison: most of its magnets, ordered alloys and semimetals, every crystal of over 24 atoms, and those with Pr, Nd or a noble gas. Eleven electron barriers with those metals, seven of them Cr's, were then 0.77 eV off, or 0.43 without Cr on BN, which was 2.2 eV too low. Three more were stopped unfinished.", "properties": {"electron barrier": {"bar": "missed, with an error in a change of substrate of 0.63 eV, against a bar of 0.40 and 1.31 for predicting no change", "least_change_taken_as_resolved": "0.65 eV"}, "hole barrier": {"bar": "missed, with an error in a change of substrate of 0.80 eV, against a bar of 0.40 and 1.71 for predicting no change", "least_change_taken_as_resolved": "0.8 eV"}}, "failed": {"a barrier's change between two metals on one substrate": "an error of 0.44 eV, against a bar of 0.40 and 0.38 for predicting no change", "work of separation": "an error in a change of 1.04 J/m², against a bar of 0.45 and 0.54 for predicting no change"}}, "known_limit": "Against measurements of liquid metals on crystals with a gap, this method's works of separation did worse than predicting no change. They are those of ideal, clean faces, and can be many times the measured ones, above all on diamond, SiC and nitrides.", "warnings": ["Only those faces of Bi₄Ge₃O₁₂ that have small cells were tried, so it may have one of lower energy.", "Nothing tests how far the two crystals would react in time, or whether this interface could be grown. Other faces, endings or oxygen contents can give very different values."], "caution": "Some of these results are doubtful; see the notes after them.", "substrate": {"formula": "Bi4Ge3O12", "space_group": "I-43d", "lattice_lengths_A": [10.468, 10.468, 10.468], "face": "(110)", "cells_in_the_ending": 1, "outer_planes_before_relaxing": "Bi, O₂ at 0.5 Å, GeO₂ at 1.1 Å, BiO at 1.3 Å (the cut goes through a plane of Bi₂, and leaves it partly filled, with Bi)", "on_the_relaxed_bare_face": "each element's outermost atom lies at a depth of 0.0 Å for O, 0.1 Å for Bi and 1.4 Å for Ge", "hse06_gap_eV": 4.44, "r2scan_rvv10_gap_without_spin_orbit_coupling_eV": 4.15, "spin_orbit_coupling_included": true, "bare_ionisation_energy_eV": 7.28, "bare_electron_affinity_eV": 2.84}, "film": {"formula": "Ba3SnO", "space_group": "Pm-3m", "lattice_lengths_A": [5.438, 5.438, 5.438], "face": "(110)", "cells_in_the_ending": 1, "outer_planes_before_relaxing": "Ba, BaSnO at 1.9 Å (the cut goes through a plane of Ba₂, and leaves it partly filled, with Ba)", "on_the_relaxed_bare_face": "each element's outermost atom lies at a depth of 0.0 Å for Ba, 1.4 Å for O and 1.8 Å for Sn", "note": "The lattice lengths are the unstrained crystal's, and the bare levels the strained film's.", "bare_work_function_eV": 1.96}, "fit": "2 cells of Ba₃SnO(110) on 1 of Bi₄Ge₃O₁₂(110), with [1-1-1] along [1-1-1], in 77.5 Å² and 125 atoms; the film is strained by −3.8% and −3.8% in the plane and +2.7% along its normal", "values": {"electron_barrier_eV": 1.73, "hole_barrier_eV": 2.71, "work_of_separation_J_per_m2": 1.98, "shortest_distance_across_A": 2.48, "interface_dipole_eV": -2.61}, "standard_errors": {"work_of_separation_J_per_m2": 0.14, "electron_barrier_eV": 0.33, "hole_barrier_eV": 0.33, "interface_dipole_eV": 0.28, "shortest_distance_across_A": 0.02}, "definitions": {"electron_barrier_eV": "The substrate's conduction edge less the Fermi level.", "hole_barrier_eV": "The Fermi level less the substrate's valence edge.", "work_of_separation_J_per_m2": "The energy to part the interface into two relaxed slabs, with the film still strained.", "shortest_distance_across_A": "The shortest distance between an atom of the substrate and one of the film.", "interface_dipole_eV": "How far joining raises the film's levels against the substrate's, from where a common vacuum level puts them.", "standard_errors": "Rough allowances for tied endings, a field in a slab, charge in r²SCAN's bands or a semimetal's gap on the k-mesh. They aren't statistical, and leave out the method's own error."}, "search": ["the learned potential PET-MAD, with D3's dispersion, relaxed 32 placings of 2 pairs of endings, and has a work of separation of 1.72 J/m² for this one", "Bi₄Ge₃O₁₂ ends, before relaxing and in one cell of its face, in Bi, O₂ at 0.5 Å, GeO₂ at 1.1 Å, BiO at 1.3 Å (the cut goes through a plane of Bi₂, and leaves it partly filled, with Bi)", "Ba₃SnO ends, before relaxing and in one cell of its face, in Ba, BaSnO at 1.9 Å (the cut goes through a plane of Ba₂, and leaves it partly filled, with Ba)"], "other_endings": ["in the same DFT with Bi₄Ge₃O₁₂ ending in O, Bi at 0.6 Å, O at 1.0 Å, GeO₂ at 1.7 Å (the cut goes through a plane of GeO₂, and leaves it partly filled, with O), which ranks 0.21 J/m² behind: electron barrier 1.07 eV, hole barrier 3.37 eV, dipole −2.05 eV and work of separation 1.70 J/m², with a bare ionisation energy of 7.38 eV for Bi₄Ge₃O₁₂ and Ba–O nearest across (its joined cell's furthest atom, of O, moved 1.25 Å; less sure, for a rearranged joined cell and a slab that may have changed form)", "another pair of endings ties with the first, in this ranking or in the potential's alone, so its values could have come first"], "bonding": "shortest distance across 2.48 Å (Ba–O, the film's atom first); contacts within 1.17 times their covalent radii and 0.7 Å of both atoms' shortest: Ba–O 15.5 per nm² at 2.48–2.93 Å, Sn–Ge 1.3 per nm² at 2.71 Å, Sn–Bi 1.3 per nm² at 3.09 Å, Ba–Ge 2.6 per nm² at 3.23–3.26 Å, Ba–Bi 1.3 per nm² at 3.42 Å", "structure": {"cell_A": [[9.066, 0.0, 0.0], [-3.022, 8.547, 0.0], [0.0, 0.0, 43.2]], "symbols": "Bi O O Ge O O Bi O O Ge O O Bi O O Ge O O Bi Bi O O Ge O O Bi O O Ge O O Bi O O Ge O O Bi Bi O O Ge O O Bi O O Ge O O Bi O O Ge O O Bi Bi O O Ge O O Bi O O Ge O O Bi O O Ge O O Bi Bi O O Ge O O Bi O O Ge O O Bi O O Ge O O Bi Ba Ba Sn O Ba Ba Ba Sn O Ba Ba Ba Sn O Ba Ba Ba Sn O Ba Ba Ba Sn O Ba Ba Ba Sn O Ba", "substrate_atoms": 95, "positions_from_the_learned_potential_A": [[5.07, 5.19, 6.78], [3.77, 3.57, 6.98], [-1.29, 8.08, 6.75], [-0.75, 3.34, 7.71], [-0.35, 1.88, 7.0], [6.66, 3.8, 7.74], [0.61, 7.35, 7.38], [4.49, 0.72, 7.65], [3.97, 7.1, 7.26], [3.78, 2.24, 8.12], [0.28, 4.64, 8.1], [2.1, 2.04, 8.62], [0.72, 0.43, 8.31], [4.86, 5.43, 8.89], [2.05, 6.43, 9.25], [3.72, 6.84, 8.98], [-0.5, 7.62, 9.24], [4.61, 2.66, 9.63], [6.15, 4.17, 10.15], [1.54, 4.26, 9.9], [-0.16, 2.74, 10.15], [4.17, 7.86, 10.33], [-0.71, 6.9, 10.82], [6.66, 6.5, 11.0], [0.08, 5.37, 11.1], [5.02, 0.71, 11.09], [6.56, 2.21, 11.49], [4.6, 4.8, 11.52], [-0.76, 2.14, 11.7], [-0.09, 8.08, 11.94], [-0.09, 0.56, 12.1], [5.04, 7.13, 12.31], [2.07, 4.04, 12.34], [3.97, 2.0, 12.51], [3.78, 3.74, 12.63], [2.93, 8.45, 12.91], [-0.56, 3.11, 13.15], [0.51, 4.98, 13.55], [2.02, 0.7, 13.55], [-2.07, 7.38, 13.95], [4.44, 4.18, 14.19], [2.27, 8.01, 14.48], [2.46, 6.27, 14.59], [0.56, 8.31, 14.76], [6.55, 2.85, 14.79], [-1.61, 4.83, 15.0], [1.42, 3.81, 15.16], [-2.27, 6.41, 15.4], [6.14, 0.47, 15.64], [5.09, 6.51, 15.8], [3.53, 4.99, 16.01], [1.6, 1.16, 16.04], [8.11, 2.28, 16.21], [0.76, 2.67, 16.33], [5.48, 3.44, 16.61], [-1.42, 6.92, 16.85], [3.01, 0.0, 17.25], [7.55, 0.0, 17.25], [3.12, 6.92, 17.65], [0.95, 3.44, 17.89], [5.29, 2.67, 18.18], [3.58, 2.28, 18.3], [6.14, 1.16, 18.46], [-1.0, 4.99, 18.5], [0.56, 6.51, 18.7], [1.6, 0.47, 18.86], [2.25, 6.45, 19.1], [5.95, 3.85, 19.3], [2.86, 4.86, 19.53], [2.0, 2.84, 19.7], [5.12, 8.26, 19.84], [-2.01, 6.28, 19.95], [-2.23, 8.01, 20.04], [-0.21, 3.99, 20.33], [2.5, 7.42, 20.56], [6.57, 0.68, 20.99], [4.95, 5.08, 20.78], [4.04, 3.12, 21.24], [-1.6, 8.53, 21.59], [-0.85, 3.91, 21.96], [-0.79, 2.29, 22.63], [6.5, 4.32, 22.13], [0.46, 7.18, 22.38], [4.7, 0.74, 22.67], [4.34, 8.22, 22.88], [3.92, 2.3, 22.77], [0.04, 5.02, 23.0], [2.2, 2.24, 23.12], [0.79, 0.66, 23.55], [4.13, 5.42, 23.17], [1.92, 6.89, 24.01], [3.71, 6.97, 23.97], [-0.69, 7.8, 24.05], [4.61, 3.04, 24.24], [5.9, 4.94, 24.39], [7.74, 0.57, 36.45], [7.09, 4.24, 35.33], [4.21, 6.27, 34.67], [6.04, 1.78, 35.02], [4.25, 3.04, 33.04], [7.16, 0.99, 32.8], [4.27, 6.23, 30.95], [7.29, 4.09, 30.95], [2.76, 4.1, 30.95], [7.18, 0.74, 28.84], [4.14, 2.77, 28.73], [7.37, 4.2, 27.4], [4.43, 6.46, 26.53], [5.85, 1.95, 27.16], [6.7, 1.58, 24.77], [1.7, 4.84, 36.45], [1.05, 8.51, 35.33], [1.19, 2.0, 34.67], [-0.01, 6.06, 35.02], [-1.79, 7.32, 33.04], [1.11, 5.26, 32.8], [1.25, 1.96, 30.95], [1.24, 8.36, 30.95], [5.78, 8.37, 30.95], [1.52, 5.31, 28.82], [-1.65, 7.43, 29.0], [0.72, 8.19, 26.09], [1.01, 1.98, 27.2], [-0.15, 6.24, 27.34], [1.89, 4.28, 24.64]], "relaxed_positions_A": [[5.07, 5.19, 6.78], [3.77, 3.57, 6.98], [-1.29, 8.08, 6.75], [-0.75, 3.34, 7.71], [-0.35, 1.88, 7.0], [6.66, 3.8, 7.74], [0.61, 7.35, 7.38], [4.49, 0.72, 7.65], [3.97, 7.1, 7.26], [3.78, 2.24, 8.12], [0.28, 4.64, 8.1], [2.1, 2.04, 8.62], [0.72, 0.43, 8.31], [4.86, 5.43, 8.89], [2.05, 6.43, 9.25], [3.72, 6.84, 8.98], [-0.5, 7.62, 9.24], [4.61, 2.66, 9.63], [6.15, 4.17, 10.15], [1.54, 4.26, 9.9], [-0.16, 2.74, 10.15], [4.17, 7.86, 10.33], [-0.71, 6.9, 10.82], [6.66, 6.5, 11.0], [0.08, 5.37, 11.1], [5.02, 0.71, 11.09], [6.56, 2.21, 11.49], [4.6, 4.8, 11.52], [-0.76, 2.14, 11.7], [-0.09, 8.08, 11.94], [-0.09, 0.56, 12.1], [5.04, 7.13, 12.31], [2.07, 4.04, 12.34], [3.97, 2.0, 12.51], [3.78, 3.74, 12.63], [2.93, 8.45, 12.91], [-0.56, 3.11, 13.15], [0.51, 4.98, 13.55], [2.02, 0.7, 13.55], [-2.07, 7.38, 13.95], [4.44, 4.18, 14.19], [2.27, 8.01, 14.48], [2.46, 6.27, 14.59], [0.56, 8.31, 14.76], [6.55, 2.85, 14.79], [-1.61, 4.83, 15.0], [1.42, 3.81, 15.16], [-2.27, 6.41, 15.4], [6.14, 0.47, 15.64], [5.09, 6.51, 15.8], [3.53, 4.99, 16.01], [1.6, 1.16, 16.04], [8.11, 2.28, 16.21], [0.76, 2.67, 16.33], [5.48, 3.44, 16.61], [-1.42, 6.92, 16.85], [3.01, 0.0, 17.25], [7.55, 0.0, 17.25], [3.12, 6.92, 17.65], [0.95, 3.44, 17.89], [5.29, 2.67, 18.18], [3.58, 2.28, 18.3], [6.14, 1.16, 18.46], [-1.0, 4.99, 18.5], [0.56, 6.51, 18.7], [1.6, 0.47, 18.86], [2.27, 6.41, 19.11], [5.95, 3.78, 19.36], [2.94, 4.81, 19.4], [2.02, 2.87, 19.7], [5.07, 8.3, 19.78], [-2.12, 6.27, 19.81], [-2.29, 8.0, 19.97], [-0.07, 4.28, 20.36], [2.59, 7.26, 20.61], [6.47, 0.7, 20.92], [4.98, 5.03, 20.88], [3.95, 3.2, 21.34], [-1.72, 8.32, 21.59], [-0.79, 3.85, 21.9], [-0.79, 2.11, 22.08], [6.55, 4.23, 22.2], [0.39, 7.13, 22.35], [4.21, 0.56, 21.87], [3.96, 8.6, 23.05], [3.66, 2.03, 22.61], [-0.03, 4.67, 23.25], [1.93, 2.25, 22.82], [0.61, 0.64, 23.42], [4.27, 5.69, 23.33], [1.86, 6.93, 24.0], [3.62, 7.22, 24.08], [-0.56, 8.11, 23.98], [4.35, 2.33, 24.17], [6.34, 6.0, 24.19], [7.98, 1.18, 36.41], [7.33, 4.84, 35.3], [4.45, 6.88, 34.64], [6.28, 2.39, 34.99], [4.49, 3.65, 33.0], [7.4, 1.59, 32.76], [4.52, 6.84, 30.91], [7.53, 4.7, 30.91], [3.0, 4.71, 30.91], [7.4, 1.36, 28.7], [4.43, 3.45, 28.61], [7.65, 4.8, 27.12], [4.66, 7.02, 26.58], [6.14, 2.63, 27.08], [6.8, 2.43, 24.5], [1.94, 5.45, 36.41], [1.29, 9.12, 35.3], [1.43, 2.61, 34.64], [0.23, 6.66, 34.99], [-1.55, 7.92, 33.0], [1.35, 5.87, 32.76], [1.49, 2.56, 30.91], [1.49, 8.97, 30.91], [6.02, 8.98, 30.91], [1.72, 5.91, 28.76], [-1.47, 8.02, 28.91], [0.93, 8.72, 25.87], [1.29, 2.56, 27.31], [0.02, 6.85, 27.38], [2.23, 4.28, 24.42]], "largest_force_eV_per_A": 0.086}, "notes_on_the_results": {"warnings": ["Bi₄Ge₃O₁₂'s bare levels, and so the dipole, are those of its partly filled plane, and may be far from a real surface's. So may the line-up, where the crystals hardly bond.", "Ba₃SnO has few states at its Fermi level, which its faces, strain or doping can therefore move, and it's calculated without spin–orbit coupling.", "The joined cell has rearranged, moving an atom of Bi in Bi₄Ge₃O₁₂ by 1.8 Å and an atom of Ba in Ba₃SnO by 1.8 Å, and another search could end elsewhere.", "The crystals have begun to react or mix, and the values include that. These atoms have lost at least half of their shortest bonds to their own crystal, and are bonded to the other: 2 Ba of Ba₃SnO (from O to O).", "Alone, the slab of Bi₄Ge₃O₁₂ has rearranged, moving an atom of Ge by 1.2 Å. Its bare levels are that slab's, and the work is measured against it.", "In the joined cell, through much of the slab of Ba₃SnO, some distances between neighbours have changed by about 0.3 Å beyond any strain, so it may no longer have the structure that is named.", "The comparison with measurements had no search of the whole zone, and took every spin–orbit shift from r²SCAN, so it doesn't test how the edges of Bi₄Ge₃O₁₂ are found here."]}, "run_times": ["structure search with the learned potential PET-MAD and D3 (125 atoms): 535 s on 16 vCPUs (AMD EPYC).", "r²SCAN+rVV10 potentials and edges of a bulk crystal in our DFT code (38 atoms): 28 s on 16 vCPUs (AMD EPYC).", "HSE06 band edges of a bulk crystal in our DFT code (38 atoms): 45 s on 60 vCPUs (AMD EPYC).", "r²SCAN+rVV10 relaxation of a slab in our DFT code, 3 runs (30 to 125 atoms): 62 to 3,180 s each on 16 vCPUs (AMD EPYC).", "r²SCAN+rVV10 single point of a slab in our DFT code, 2 runs (125 atoms): 711 to 1,379 s each on 60 vCPUs (AMD EPYC, Intel Xeon).", "r²SCAN+rVV10 relaxation of a slab in our DFT code, 2 runs (95 atoms): 54 to 75 s each on 16 vCPUs (AMD EPYC).", "r²SCAN+rVV10 single point of a slab in our DFT code, 2 runs (95 atoms): 174 to 196 s each on 16 vCPUs (AMD EPYC).", "r²SCAN+rVV10 single point of a slab in our DFT code (30 atoms): 124 s on 16 vCPUs (AMD EPYC).", "HSE06 band edges of Bi₄Ge₃O₁₂, at listed points and over the zone, in our DFT code (38 atoms): 43 s on 16 vCPUs (AMD EPYC).", "HSE06 band edges of Bi₄Ge₃O₁₂ over the zone, without and with spin–orbit coupling, each started from r²SCAN, in our DFT code (38 atoms): 4,048 s on 16 vCPUs (Intel Xeon)."]}